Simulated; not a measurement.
{"material": "Fm-3m YN(100) on I-42d AgAlTe₂(110)", "family": "junctions of semiconductors and insulators", "design": {"substrate": "AgAlTe2", "film": "YN", "fit": 1}, "method": "One abrupt interface between two stoichiometric slabs in vacuum, at 0 K, with the film strained to the substrate. Indices are on the axes of each space group's standard setting. Each crystal was relaxed beforehand in r²SCAN+rVV10 in VASP. The learned potential PET-MAD ranked its faces and endings, and with D3 chose the arrangement, and but for magnetic metals and some other magnets set the film's thinning and inner displacements and each slab's far face, which DFT holds as they are. r²SCAN+rVV10 in our DFT code (PAW, 480 eV, dipole correction) relaxed up to 6 Å on each side of the interface, and the same atoms of each slab alone, for up to three pairs of endings. The values are those of the pair with the highest work of separation less the cost of its two cuts, which is the potential's less what the bare slabs gain in DFT. Band edges are those of the unstrained bulk crystals in HSE06, plus any spin–orbit shift from r²SCAN in VASP, lined up by the atoms' potentials in each slab's middle, and followed to the interface along any field there.", "check_against_measurements": {"summary": "The valence offsets were compared with published measurements on 103 pairs, whatever face was measured, and the conduction offsets on 40, many of them derived from measured gaps. They were 0.91 and 0.93 eV off (root mean square). Half of the valence offsets were within 0.38 eV, but 19 missed by over 1 eV, and the worst by 3.9 eV. Sorted afterwards, those with a face that is said to be made neutral by a partly filled plane, or with a warning of a field, did no better than predicting no change, and those with a gap of over 6 eV were about 1.2 eV off. The work and the dipole are unchecked. About a fifth of the library was added after this comparison: most of its magnets, ordered alloys and semimetals, every crystal of over 24 atoms, and those with Pr, Nd or a noble gas.", "properties": {"valence offset": {"bar": "missed, with a mean error in a change of 0.92 eV, against a bar of 0.35 and 1.76 for predicting no change", "least_change_taken_as_resolved": "0.95 eV"}, "conduction offset": {"bar": "missed, with a mean error in a change of 0.70 eV, against a bar of 0.35 and 1.42 for predicting no change", "least_change_taken_as_resolved": "0.95 eV"}}}, "known_limit": "Our DFT code often warns that a k-mesh, which is shifted off Γ, lacks the crystal's symmetry. For 107 bulk crystals with that warning, the HSE06 gaps were within 0.1 eV of VASP's. Its effect on the slabs is untested.", "warnings": ["Nothing tests how far the two crystals would react in time, or whether this interface could be grown. Other faces, endings or oxygen contents can give very different values."], "caution": "Some of these results are doubtful; see the notes after them.", "substrate": {"formula": "AgAlTe2", "space_group": "I-42d", "lattice_lengths_A": [6.338, 6.338, 12.03], "face": "(110)", "cells_in_the_ending": 1, "outer_planes_before_relaxing": "AgAlTe₂, AgAlTe₂ at 2.3 Å", "on_the_relaxed_bare_face": "each element's outermost atom lies at a depth of 0.0 Å for Te, 1.3 Å for Al and 1.3 Å for Ag", "hse06_gap_eV": 1.96, "r2scan_rvv10_gap_without_spin_orbit_coupling_eV": 1.71, "spin_orbit_coupling_included": true, "bare_ionisation_energy_eV": 5.51, "bare_electron_affinity_eV": 3.55}, "film": {"formula": "YN", "space_group": "Fm-3m", "lattice_lengths_A": [4.887, 4.887, 4.887], "face": "(100)", "cells_in_the_ending": 1, "outer_planes_before_relaxing": "YN, YN at 2.4 Å", "on_the_relaxed_bare_face": "each element's outermost atom lies at a depth of 0.0 Å for Y and 0.0 Å for N", "note": "The lattice lengths are the unstrained crystal's, and the bare levels the strained film's.", "hse06_gap_eV": 1.06, "r2scan_rvv10_gap_without_spin_orbit_coupling_eV": 0.55, "spin_orbit_coupling_included": true, "bare_ionisation_energy_eV": 4.0, "bare_electron_affinity_eV": 2.93}, "fit": "9 cells of YN(100) on 2 of AgAlTe₂(110), with [01-3] along [1-11], in 107.8 Å² and 252 atoms; the film is strained by +3.5% and −3.0% in the plane and +0.1% along its normal", "values": {"valence_offset_eV": -0.33, "conduction_offset_eV": -1.23, "work_of_separation_J_per_m2": 0.67, "shortest_distance_across_A": 1.85, "interface_dipole_eV": -1.85, "alignment": "staggered (type II), with the lower conduction edge in YN and the higher valence edge in AgAlTe₂"}, "standard_errors": {}, "definitions": {"valence_offset_eV": "The film's valence edge less the substrate's.", "conduction_offset_eV": "The film's conduction edge less the substrate's.", "work_of_separation_J_per_m2": "The energy to part the interface into two relaxed slabs, with the film still strained.", "shortest_distance_across_A": "The shortest distance between an atom of the substrate and one of the film.", "interface_dipole_eV": "How far joining raises the film's levels against the substrate's, from where a common vacuum level puts them."}, "search": ["the learned potential PET-MAD, with D3's dispersion, relaxed 32 placings, and has a work of separation of 0.73 J/m² for this one", "AgAlTe₂ ends, before relaxing and in one cell of its face, in AgAlTe₂, AgAlTe₂ at 2.3 Å", "YN ends, before relaxing and in one cell of its face, in YN, YN at 2.4 Å"], "other_endings": [], "bonding": "shortest distance across 1.85 Å (N–Al, the film's atom first); contacts within 1.17 times their covalent radii and 0.7 Å of both atoms' shortest: N–Al 0.9 per nm² at 1.85 Å, N–Ag 0.9 per nm² at 2.30 Å, N–Te 0.9 per nm² at 2.42 Å, Y–Te 2.8 per nm² at 3.04–3.34 Å, Y–Ag 0.9 per nm² at 3.51 Å", "structure": {"cell_A": [[7.501, 0.0, 0.0], [3.209, 14.375, 0.0], [0.0, 0.0, 57.6]], "symbols": "Te Ag Al Te Te Ag Al Te Te Ag Al Te Te Ag Al Te Te Ag Al Te Te Ag Al Te Te Ag Al Te Te Ag Al Te Te Ag Al Te Te Ag Al Te Te Ag Al Te Te Ag Al Te Te Ag Al Te Te Ag Al Te Te Ag Al Te Te Ag Al Te Te Ag Al Te Te Ag Al Te Y N Y N Y N Y N Y N Y N Y N Y N Y N Y N Y N Y N Y N Y N Y N Y N Y N Y N Y N Y N Y N Y N Y N Y N Y N Y N Y N Y N Y N Y N Y N Y N Y N Y N Y N Y N Y N Y N Y N Y N Y N Y N Y N Y N Y N Y N Y N Y N Y N Y N Y N Y N Y N Y N Y N Y N Y N Y N Y N Y N Y N Y N Y N Y N Y N Y N Y N Y N Y N Y N Y N Y N Y N Y N Y N Y N Y N Y N Y N Y N Y N Y N Y N Y N Y N Y N Y N Y N Y N Y N", "substrate_atoms": 72, "positions_from_the_learned_potential_A": [[7.7, 2.84, 7.2], [7.16, 0.5, 8.47], [2.14, 3.8, 8.46], [2.62, 6.29, 7.85], [3.98, 2.7, 9.94], [6.84, 3.46, 9.75], [3.73, 0.08, 10.02], [6.65, 6.29, 10.17], [2.86, 6.36, 12.16], [2.68, 3.59, 12.25], [0.0, 0.0, 12.25], [7.58, 2.62, 12.34], [6.51, 6.22, 14.4], [3.75, -0.0, 14.49], [6.43, 3.59, 14.49], [3.94, 2.77, 14.58], [7.69, 2.77, 16.64], [0.0, 0.0, 16.73], [2.68, 3.59, 16.73], [2.76, 6.22, 16.82], [3.83, 2.62, 18.88], [6.43, 3.59, 18.97], [3.75, -0.0, 18.97], [6.62, 6.36, 19.06], [2.98, 6.12, 20.93], [2.91, 3.32, 21.55], [0.06, 0.06, 21.19], [7.68, 2.67, 21.3], [6.28, 6.19, 23.53], [7.08, 13.88, 23.52], [6.49, 3.56, 23.46], [4.14, 2.43, 23.91], [7.94, 2.88, 25.52], [6.89, 0.36, 25.14], [3.17, 3.79, 26.09], [2.65, 6.23, 25.39], [5.56, 10.03, 7.2], [5.01, 7.69, 8.47], [7.5, 10.99, 8.46], [7.98, 13.48, 7.85], [9.33, 9.89, 9.94], [4.7, 10.65, 9.75], [9.09, 7.27, 10.02], [4.51, 13.48, 10.17], [8.22, 13.55, 12.16], [8.03, 10.78, 12.25], [5.36, 7.19, 12.25], [5.43, 9.81, 12.34], [4.36, 13.4, 14.4], [1.6, 7.19, 14.49], [4.28, 10.78, 14.49], [9.29, 9.96, 14.58], [5.54, 9.96, 16.64], [5.36, 7.19, 16.73], [8.03, 10.78, 16.73], [8.11, 13.4, 16.82], [9.18, 9.81, 18.88], [4.28, 10.78, 18.97], [9.11, 7.19, 18.97], [4.47, 13.55, 19.06], [8.3, 13.55, 21.05], [8.05, 10.77, 21.36], [5.37, 7.13, 21.24], [5.45, 9.76, 21.22], [4.29, 13.35, 23.35], [8.87, 6.72, 22.99], [4.14, 10.7, 23.29], [9.36, 9.52, 23.5], [5.58, 10.01, 25.35], [5.16, 7.19, 26.11], [7.58, 11.27, 24.13], [8.14, 13.03, 26.01], [8.16, 5.3, 50.4], [2.92, 6.1, 50.36], [5.9, 4.5, 48.02], [8.15, 5.3, 48.04], [8.16, 5.3, 45.57], [7.44, 7.69, 45.57], [2.92, 6.1, 43.13], [8.16, 5.3, 43.13], [8.16, 5.3, 40.68], [1.37, 2.9, 40.68], [5.89, 4.5, 38.24], [8.16, 5.3, 38.24], [8.16, 5.3, 35.79], [7.44, 7.69, 35.79], [5.89, 4.5, 33.34], [8.16, 5.3, 33.34], [8.16, 5.3, 30.87], [1.4, 2.92, 30.87], [5.99, 4.48, 28.38], [8.13, 5.32, 28.6], [2.2, 8.49, 50.4], [4.46, 9.29, 50.36], [7.44, 7.69, 48.02], [2.2, 8.49, 48.04], [2.2, 8.49, 45.57], [8.99, 10.89, 45.57], [4.46, 9.29, 43.13], [2.2, 8.49, 43.13], [2.2, 8.49, 40.68], [2.92, 6.1, 40.68], [7.44, 7.69, 38.24], [2.2, 8.49, 38.24], [2.2, 8.49, 35.79], [8.99, 10.89, 35.79], [7.44, 7.69, 33.34], [2.2, 8.49, 33.34], [2.21, 8.51, 30.89], [2.94, 6.06, 30.85], [7.47, 7.73, 28.46], [2.21, 8.53, 28.58], [5.18, 6.89, 50.4], [7.44, 7.69, 50.36], [2.92, 6.1, 48.02], [5.18, 6.9, 48.04], [5.18, 6.89, 45.57], [4.46, 9.29, 45.57], [7.44, 7.69, 43.13], [5.18, 6.89, 43.13], [5.18, 6.89, 40.68], [5.89, 4.5, 40.68], [2.92, 6.1, 38.24], [5.18, 6.89, 38.24], [5.18, 6.89, 35.79], [4.46, 9.29, 35.79], [2.92, 6.1, 33.34], [5.18, 6.89, 33.34], [5.18, 6.89, 30.83], [5.85, 4.5, 30.79], [2.87, 6.2, 28.4], [5.21, 6.9, 28.46], [3.75, 11.69, 50.4], [6.01, 12.49, 50.36], [8.99, 10.89, 48.02], [3.75, 11.69, 48.04], [3.75, 11.69, 45.57], [10.53, 14.08, 45.57], [6.01, 12.49, 43.13], [3.75, 11.69, 43.13], [3.75, 11.69, 40.68], [4.46, 9.29, 40.68], [8.99, 10.89, 38.24], [3.75, 11.69, 38.24], [3.75, 11.69, 35.79], [10.53, 14.08, 35.79], [8.99, 10.89, 33.34], [3.75, 11.69, 33.34], [3.76, 11.69, 30.9], [4.47, 9.28, 30.87], [8.99, 10.88, 28.5], [3.75, 11.7, 28.59], [6.73, 10.09, 50.4], [8.99, 10.89, 50.36], [4.47, 9.29, 48.02], [6.72, 10.09, 48.04], [6.73, 10.09, 45.57], [6.01, 12.49, 45.57], [8.99, 10.89, 43.13], [6.73, 10.09, 43.13], [6.73, 10.09, 40.68], [7.44, 7.69, 40.68], [4.46, 9.29, 38.24], [6.73, 10.09, 38.24], [6.73, 10.09, 35.79], [6.01, 12.49, 35.79], [4.46, 9.29, 33.34], [6.73, 10.09, 33.34], [6.72, 10.08, 30.9], [7.44, 7.69, 30.86], [4.47, 9.37, 28.46], [6.76, 10.1, 28.61], [2.09, 0.51, 50.4], [4.35, 1.31, 50.36], [10.54, 14.08, 48.02], [2.08, 0.51, 48.04], [2.09, 0.51, 45.57], [1.37, 2.9, 45.57], [4.35, 1.3, 43.13], [2.09, 0.51, 43.13], [2.09, 0.51, 40.68], [6.01, 12.49, 40.68], [10.53, 14.08, 38.24], [2.09, 0.51, 38.24], [2.09, 0.51, 35.79], [1.37, 2.9, 35.79], [10.53, 14.08, 33.34], [2.09, 0.51, 33.34], [2.1, 0.49, 30.89], [6.01, 12.49, 30.89], [10.54, 14.06, 28.51], [2.07, 0.49, 28.58], [8.27, 13.28, 50.4], [10.53, 14.08, 50.36], [6.01, 12.49, 48.02], [8.27, 13.29, 48.04], [8.27, 13.28, 45.57], [4.35, 1.3, 45.57], [10.53, 14.08, 43.13], [8.27, 13.28, 43.13], [8.27, 13.28, 40.68], [8.99, 10.89, 40.68], [6.01, 12.49, 38.24], [8.27, 13.28, 38.24], [8.27, 13.28, 35.79], [4.35, 1.3, 35.79], [6.01, 12.49, 33.34], [8.27, 13.28, 33.34], [8.28, 13.26, 30.93], [8.99, 10.89, 30.9], [6.0, 12.47, 28.46], [8.28, 13.35, 28.69], [3.63, 3.7, 50.4], [5.89, 4.5, 50.36], [1.37, 2.9, 48.02], [3.63, 3.7, 48.04], [3.63, 3.7, 45.57], [2.92, 6.1, 45.57], [5.89, 4.5, 43.13], [3.63, 3.7, 43.13], [3.63, 3.7, 40.68], [4.35, 1.3, 40.68], [1.37, 2.9, 38.24], [3.63, 3.7, 38.24], [3.63, 3.7, 35.79], [2.92, 6.1, 35.79], [1.37, 2.9, 33.34], [3.63, 3.7, 33.34], [3.63, 3.7, 30.95], [4.32, 1.38, 30.87], [1.31, 2.81, 28.51], [3.58, 3.6, 27.89], [6.61, 2.1, 50.4], [1.37, 2.9, 50.36], [4.35, 1.31, 48.02], [6.61, 2.11, 48.04], [6.61, 2.1, 45.57], [5.89, 4.5, 45.57], [1.37, 2.9, 43.13], [6.61, 2.1, 43.13], [6.61, 2.1, 40.68], [10.53, 14.08, 40.68], [4.35, 1.3, 38.24], [6.61, 2.1, 38.24], [6.61, 2.1, 35.79], [5.89, 4.5, 35.79], [4.35, 1.3, 33.34], [6.61, 2.1, 33.34], [6.59, 2.09, 30.89], [10.54, 14.09, 30.91], [4.36, 1.23, 28.44], [6.57, 2.08, 28.62]], "relaxed_positions_A": [[7.7, 2.84, 7.2], [7.16, 0.5, 8.47], [2.14, 3.8, 8.46], [2.62, 6.29, 7.85], [3.98, 2.7, 9.94], [6.84, 3.46, 9.75], [3.73, 0.08, 10.02], [6.65, 6.29, 10.17], [2.86, 6.36, 12.16], [2.68, 3.59, 12.25], [0.0, 0.0, 12.25], [7.58, 2.62, 12.34], [6.51, 6.22, 14.4], [3.75, 0.0, 14.49], [6.43, 3.59, 14.49], [3.94, 2.77, 14.58], [7.69, 2.77, 16.64], [0.0, 0.0, 16.73], [2.68, 3.59, 16.73], [2.76, 6.22, 16.82], [3.83, 2.62, 18.88], [6.43, 3.59, 18.97], [3.75, 0.0, 18.97], [6.62, 6.36, 19.06], [2.96, 6.17, 20.96], [2.93, 3.34, 21.55], [0.04, 0.07, 21.2], [7.7, 2.69, 21.28], [6.32, 6.23, 23.53], [7.18, 13.94, 23.59], [6.54, 3.6, 23.46], [4.18, 2.47, 23.9], [7.99, 2.88, 25.49], [6.89, 0.37, 25.11], [3.15, 3.8, 26.1], [2.7, 6.22, 25.36], [5.56, 10.03, 7.2], [5.01, 7.69, 8.47], [7.5, 10.99, 8.46], [7.98, 13.48, 7.85], [9.33, 9.89, 9.94], [4.7, 10.65, 9.75], [9.09, 7.27, 10.02], [4.51, 13.48, 10.17], [8.22, 13.55, 12.16], [8.03, 10.78, 12.25], [5.36, 7.19, 12.25], [5.43, 9.81, 12.34], [4.36, 13.4, 14.4], [1.6, 7.19, 14.49], [4.28, 10.78, 14.49], [9.29, 9.96, 14.58], [5.54, 9.96, 16.64], [5.36, 7.19, 16.73], [8.03, 10.78, 16.73], [8.11, 13.4, 16.82], [9.18, 9.81, 18.88], [4.28, 10.78, 18.97], [9.11, 7.19, 18.97], [4.47, 13.55, 19.06], [8.28, 13.53, 21.05], [8.09, 10.72, 21.33], [5.37, 7.17, 21.25], [5.45, 9.81, 21.25], [4.32, 13.41, 23.36], [8.89, 6.91, 23.01], [4.15, 10.75, 23.33], [9.31, 9.68, 23.61], [5.56, 10.03, 25.39], [5.19, 7.11, 26.19], [7.54, 11.46, 24.33], [8.1, 13.24, 26.25], [8.13, 5.29, 50.4], [2.89, 6.09, 50.37], [5.87, 4.5, 48.03], [8.13, 5.3, 48.04], [8.13, 5.29, 45.58], [7.42, 7.69, 45.58], [2.89, 6.09, 43.13], [8.13, 5.29, 43.13], [8.13, 5.29, 40.68], [1.34, 2.9, 40.68], [5.87, 4.5, 38.24], [8.13, 5.29, 38.24], [8.13, 5.29, 35.79], [7.42, 7.69, 35.79], [5.87, 4.5, 33.35], [8.13, 5.29, 33.35], [8.14, 5.3, 30.88], [1.37, 2.91, 30.88], [5.97, 4.51, 28.4], [8.1, 5.31, 28.62], [2.18, 8.49, 50.4], [4.44, 9.29, 50.37], [7.42, 7.69, 48.03], [2.17, 8.49, 48.04], [2.18, 8.49, 45.58], [8.96, 10.88, 45.58], [4.44, 9.29, 43.13], [2.18, 8.49, 43.13], [2.18, 8.49, 40.68], [2.89, 6.09, 40.68], [7.42, 7.69, 38.24], [2.18, 8.49, 38.24], [2.18, 8.49, 35.79], [8.96, 10.88, 35.79], [7.42, 7.69, 33.35], [2.18, 8.49, 33.35], [2.19, 8.5, 30.91], [2.91, 6.05, 30.86], [7.44, 7.73, 28.49], [2.2, 8.52, 28.6], [5.15, 6.89, 50.4], [7.41, 7.69, 50.37], [2.89, 6.09, 48.03], [5.15, 6.89, 48.04], [5.15, 6.89, 45.58], [4.44, 9.29, 45.58], [7.42, 7.69, 43.13], [5.15, 6.89, 43.13], [5.15, 6.89, 40.68], [5.87, 4.5, 40.68], [2.89, 6.09, 38.24], [5.15, 6.89, 38.24], [5.15, 6.89, 35.79], [4.44, 9.29, 35.79], [2.89, 6.09, 33.35], [5.15, 6.89, 33.35], [5.15, 6.88, 30.86], [5.82, 4.49, 30.82], [2.83, 6.21, 28.4], [5.2, 6.89, 28.48], [3.72, 11.68, 50.4], [5.98, 12.48, 50.37], [8.96, 10.89, 48.03], [3.72, 11.68, 48.04], [3.72, 11.68, 45.58], [10.51, 14.08, 45.58], [5.98, 12.48, 43.13], [3.72, 11.68, 43.13], [3.72, 11.68, 40.68], [4.44, 9.29, 40.68], [8.96, 10.88, 38.24], [3.72, 11.68, 38.24], [3.72, 11.68, 35.79], [10.51, 14.08, 35.79], [8.96, 10.88, 33.35], [3.72, 11.68, 33.35], [3.73, 11.68, 30.92], [4.44, 9.28, 30.89], [8.97, 10.85, 28.51], [3.73, 11.69, 28.61], [6.7, 10.09, 50.4], [8.96, 10.88, 50.37], [4.44, 9.29, 48.03], [6.7, 10.09, 48.04], [6.7, 10.09, 45.58], [5.98, 12.48, 45.58], [8.96, 10.88, 43.13], [6.7, 10.09, 43.13], [6.7, 10.09, 40.68], [7.42, 7.69, 40.68], [4.44, 9.29, 38.24], [6.7, 10.09, 38.24], [6.7, 10.09, 35.79], [5.98, 12.48, 35.79], [4.44, 9.29, 33.35], [6.7, 10.09, 33.35], [6.7, 10.08, 30.92], [7.42, 7.69, 30.88], [4.45, 9.36, 28.47], [6.74, 10.09, 28.63], [2.06, 0.5, 50.4], [4.32, 1.3, 50.37], [10.51, 14.08, 48.03], [2.06, 0.5, 48.04], [2.06, 0.5, 45.58], [1.34, 2.9, 45.58], [4.32, 1.3, 43.13], [2.06, 0.5, 43.13], [2.06, 0.5, 40.68], [5.98, 12.48, 40.68], [10.51, 14.08, 38.24], [2.06, 0.5, 38.24], [2.06, 0.5, 35.79], [1.34, 2.9, 35.79], [10.51, 14.08, 33.35], [2.06, 0.5, 33.35], [2.07, 0.49, 30.91], [5.99, 12.48, 30.9], [10.54, 14.07, 28.52], [2.04, 0.5, 28.61], [8.25, 13.28, 50.4], [10.51, 14.08, 50.37], [5.99, 12.48, 48.03], [8.24, 13.28, 48.04], [8.25, 13.28, 45.58], [4.32, 1.3, 45.58], [10.51, 14.08, 43.13], [8.25, 13.28, 43.13], [8.25, 13.28, 40.68], [8.96, 10.88, 40.68], [5.98, 12.48, 38.24], [8.25, 13.28, 38.24], [8.25, 13.28, 35.79], [4.32, 1.3, 35.79], [5.98, 12.48, 33.35], [8.25, 13.28, 33.35], [8.25, 13.25, 30.93], [8.97, 10.89, 30.9], [5.94, 12.44, 28.49], [8.27, 13.3, 28.66], [3.61, 3.7, 50.4], [5.87, 4.5, 50.37], [1.35, 2.9, 48.03], [3.6, 3.7, 48.04], [3.61, 3.7, 45.58], [2.89, 6.09, 45.58], [5.87, 4.5, 43.13], [3.61, 3.7, 43.13], [3.61, 3.7, 40.68], [4.32, 1.3, 40.68], [1.34, 2.9, 38.24], [3.61, 3.7, 38.24], [3.61, 3.7, 35.79], [2.89, 6.09, 35.79], [1.34, 2.9, 33.35], [3.61, 3.7, 33.35], [3.6, 3.71, 30.97], [4.3, 1.36, 30.87], [1.27, 2.8, 28.52], [3.56, 3.59, 27.9], [6.58, 2.1, 50.4], [1.34, 2.9, 50.37], [4.32, 1.3, 48.03], [6.58, 2.1, 48.04], [6.58, 2.1, 45.58], [5.87, 4.5, 45.58], [1.34, 2.9, 43.13], [6.58, 2.1, 43.13], [6.58, 2.1, 40.68], [10.51, 14.08, 40.68], [4.32, 1.3, 38.24], [6.58, 2.1, 38.24], [6.58, 2.1, 35.79], [5.87, 4.5, 35.79], [4.32, 1.3, 33.35], [6.58, 2.1, 33.35], [6.56, 2.1, 30.91], [10.5, 14.07, 30.91], [4.33, 1.26, 28.46], [6.54, 2.07, 28.64]], "largest_force_eV_per_A": 0.076}, "notes_on_the_results": {"warnings": ["The joined cell has rearranged, moving an atom of Al in AgAlTe₂ by 1.6 Å, and another search could end elsewhere."]}, "run_times": ["structure search with the learned potential PET-MAD and D3 (252 atoms): 388 s on 16 vCPUs (AMD EPYC).", "r²SCAN+rVV10 potentials and edges of a bulk crystal in our DFT code, 2 runs (2 to 8 atoms): 4 to 5 s each on 16 vCPUs (AMD EPYC).", "HSE06 band edges of a bulk crystal in our DFT code, 2 runs (2 to 8 atoms): 5 to 17 s each on 16 vCPUs (AMD EPYC).", "r²SCAN+rVV10 relaxation of a slab in our DFT code, 3 runs (72 to 252 atoms): 65 to 1,668 s each on 16 vCPUs (AMD EPYC, Intel Xeon).", "r²SCAN+rVV10 single point of a slab in our DFT code (252 atoms): 492 s on 60 vCPUs (Intel Xeon).", "r²SCAN+rVV10 single point of a slab in our DFT code, 2 runs (72 to 180 atoms): 111 to 601 s each on 16 vCPUs (Intel Xeon)."]}